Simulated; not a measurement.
{"series": "Paramagnetic pairs with F on a site of N in wurtzite GaN, at the charge 0", "what_changes": "its partner (a small v is a vacancy)", "about": "These values are gathered from the members' own records, and the series may have further members that aren't given here. A pair of members is compared in the methods that have both. The methods disagree on it if two put it in opposite orders, each by more than any stated margin, and it's otherwise too close to tell if one is within that margin. Signs are counted likewise. A percentage is null where the mean size is within the margin. Agreement between methods doesn't show that they're right.", "quantities": [{"quantity": "the principal hyperfine coupling of ⁶⁹Ga, for the shell and along the axis where it's largest in HSE06, in MHz", "methods_and_checks": ["These are calculated by DFT in VASP, in HSE06, a dielectric-dependent PBE0, r²SCAN and PBEsol, all at HSE06's static structure, with no spin–orbit coupling. Even in the hybrids, a small isotropic part can be off by tens of per cent or more for that reason, as each record's tests on radicals show. Each cell has one k-point. For the same spin density a coupling goes as 1/S. Against measured couplings, HSE06's median error in size was 7% for nuclei other than transition-metal guests' own, which passed our check, and 39% for those, which missed it: d³ and d⁵ ions were too small, and the d⁷ and d⁸ ions of Co, Ni and Cu too large."], "members": [{"member": "Be_Ga, S = 1/2", "note": "never the lowest charge", "HSE06": 979.0, "DD-PBE0": 970.0, "r²SCAN": 1030.0, "PBEsol": 917.0}, {"member": "Ca_Ga, S = 1/2", "note": "never the lowest charge", "HSE06": 2307.0, "DD-PBE0": 2253.0, "r²SCAN": 2349.0, "PBEsol": 2003.0}, {"member": "Cd_Ga, S = 1/2", "note": "never the lowest charge", "HSE06": 1770.0, "DD-PBE0": 1718.0, "r²SCAN": 1816.0, "PBEsol": 1477.0}, {"member": "Mg_Ga, S = 1/2", "note": "never the lowest charge", "HSE06": 2245.0, "DD-PBE0": 2184.0, "r²SCAN": 2303.0, "PBEsol": 1916.0}, {"member": "Zn_Ga, S = 1/2", "note": "never the lowest charge", "HSE06": 2350.0, "DD-PBE0": 2280.0, "r²SCAN": 2404.0, "PBEsol": 1959.0}, {"member": "v_Ga, S = 1/2", "HSE06": -108.0, "DD-PBE0": -104.0, "r²SCAN": -109.0, "PBEsol": -84.1}], "agreement": {"margin": 1.0, "all methods": {"on_each_member's_sign": {"agree": 6, "disagree": 0}, "on_each_pair's_order": {"agree": 14, "disagree": 1}}, "DD-PBE0 against HSE06": {"on_each_member's_sign": {"agree": 6, "disagree": 0}, "on_each_pair's_order": {"agree": 15, "disagree": 0}, "mean_difference": -40.3, "mean_absolute_difference_as_percent_of_the_mean_size": 2.6, "mean_absolute_difference_in_changes_between_members_as_percent_of_their_mean_size": 3.2}, "r²SCAN against HSE06": {"on_each_member's_sign": {"agree": 6, "disagree": 0}, "on_each_pair's_order": {"agree": 15, "disagree": 0}, "mean_difference": 41.7, "mean_absolute_difference_as_percent_of_the_mean_size": 2.6, "mean_absolute_difference_in_changes_between_members_as_percent_of_their_mean_size": 2.0}, "PBEsol against HSE06": {"on_each_member's_sign": {"agree": 6, "disagree": 0}, "on_each_pair's_order": {"agree": 14, "disagree": 1}, "mean_difference": -226.0, "mean_absolute_difference_as_percent_of_the_mean_size": 14.4, "mean_absolute_difference_in_changes_between_members_as_percent_of_their_mean_size": 17.2}}}, {"quantity": "the principal hyperfine coupling of ¹⁴N, for the shell and along the axis where it's largest in HSE06, in MHz", "methods_and_checks": ["These are calculated by DFT in VASP, in HSE06, a dielectric-dependent PBE0, r²SCAN and PBEsol, all at HSE06's static structure, with no spin–orbit coupling. Even in the hybrids, a small isotropic part can be off by tens of per cent or more for that reason, as each record's tests on radicals show. Each cell has one k-point. For the same spin density a coupling goes as 1/S. Against measured couplings, HSE06's median error in size was 7% for nuclei other than transition-metal guests' own, which passed our check, and 39% for those, which missed it: d³ and d⁵ ions were too small, and the d⁷ and d⁸ ions of Co, Ni and Cu too large."], "members": [{"member": "Be_Ga, S = 1/2", "note": "never the lowest charge", "HSE06": 31.4, "DD-PBE0": 30.9, "r²SCAN": 33.4, "PBEsol": 28.4}, {"member": "Ca_Ga, S = 1/2", "note": "never the lowest charge", "HSE06": 48.7, "DD-PBE0": 48.4, "r²SCAN": 51.6, "PBEsol": 45.6}, {"member": "Cd_Ga, S = 1/2", "note": "never the lowest charge", "HSE06": 41.6, "DD-PBE0": 40.9, "r²SCAN": 44.1, "PBEsol": 36.5}, {"member": "Mg_Ga, S = 1/2", "note": "never the lowest charge", "HSE06": 40.9, "DD-PBE0": 40.5, "r²SCAN": 43.4, "PBEsol": 37.4}, {"member": "Zn_Ga, S = 1/2", "note": "never the lowest charge", "HSE06": 42.2, "DD-PBE0": 41.7, "r²SCAN": 44.4, "PBEsol": 38.0}, {"member": "v_Ga, S = 1/2", "HSE06": 114.0, "DD-PBE0": 109.0, "r²SCAN": 132.0, "PBEsol": 78.7}], "agreement": {"margin": 1.0, "all methods": {"on_each_member's_sign": {"agree": 6, "disagree": 0}, "on_each_pair's_order": {"agree": 12, "disagree": 0, "too_close_to_tell": 3}}, "DD-PBE0 against HSE06": {"on_each_member's_sign": {"agree": 6, "disagree": 0}, "on_each_pair's_order": {"agree": 13, "disagree": 0, "too_close_to_tell": 2}, "mean_difference": -1.23, "mean_absolute_difference_as_percent_of_the_mean_size": 2.3, "mean_absolute_difference_in_changes_between_members_as_percent_of_their_mean_size": 5.6}, "r²SCAN against HSE06": {"on_each_member's_sign": {"agree": 6, "disagree": 0}, "on_each_pair's_order": {"agree": 12, "disagree": 0, "too_close_to_tell": 3}, "mean_difference": 5.02, "mean_absolute_difference_as_percent_of_the_mean_size": 9.4, "mean_absolute_difference_in_changes_between_members_as_percent_of_their_mean_size": 18.8}, "PBEsol against HSE06": {"on_each_member's_sign": {"agree": 6, "disagree": 0}, "on_each_pair's_order": {"agree": 12, "disagree": 0, "too_close_to_tell": 3}, "mean_difference": -9.03, "mean_absolute_difference_as_percent_of_the_mean_size": 17.0, "mean_absolute_difference_in_changes_between_members_as_percent_of_their_mean_size": 38.5}}}]}